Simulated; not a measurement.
{"subject": "Segregation of O to the Σ3 (111)[1-10] symmetric tilt boundary of Ir (fcc)", "series": ["Guests at the Σ3 (111)[1-10] symmetric tilt boundary of Ir (fcc), in which the guest changes", "O at the grain boundaries of Ir (fcc), in which the boundary changes", "O at the Σ3 (111)[1-10] symmetric tilt boundary of fcc metals, in which the host changes"], "method": "Plane-wave PAW r²SCAN, at a cutoff of 570 eV, with no spin–orbit coupling, zero-point energy or entropy. The periodic cell has 144 sites and one guest for every 0.77 nm² of the boundary, 9.4 Å from its images. Its size is fixed, and its second boundary, whose atoms are held, is 13.3 Å away. The learned potential PET-MAD proposed forms at the boundary from 33 starts. r²SCAN relaxed 8 of those forms, mostly the likeliest to be lowest. The perfect crystal, in a cell of 108 sites, was searched likewise. The starts had the guest both on sites and in holes, and an atom that it replaces goes to the perfect crystal. A guest beside a vacancy wasn't tried, and a large one may lie lower there. Relaxations ran to 0.015 eV/Å, looser than the program's default, on 6 k-points with a Gaussian smearing of 0.25 eV. Each energy is a single point on 30 k-points, at a smearing of 0.15 eV, with a search for lower electronic states, extrapolated to no smearing. In those the program solves a few k-points and interpolates to the rest, which isn't its default, and the search's trials take a coarser mesh. The other cells' meshes are about as dense. The other methods are such single points on r²SCAN's lowest structures, scaled to their own volume of Ir: PBEsol (510 eV, lengths × 0.9959) and RPBE (510 eV, lengths × 1.011). Neighbours are an element's atoms up to 1.25 times as far as its nearest. A segregation energy is a form's energy less that of the guest's lowest form in the perfect crystal, so a negative one means that the boundary binds it. Whether the guest would dissolve or precipitate isn't tested.", "known_errors": "In our tests on 14 cases in metals, twice the area moved the lowest segregation energy by 0.04 eV on average (6% of the mean size, and at most 0.20 eV), and the change in the work of separation by 0.05 eV on average (5% of the mean size, and at most 0.39 eV). Harder searches on other potentials found a form over 0.05 eV lower, in the bulk or at the boundary, in none of 40 random cases, and on the faces in 1 of 40.", "lab_check": "This sort missed its lab check, of segregation energies in metals. Differences between guests' enthalpies in one metal were off by 0.43 eV, or 139% of their measured size. The median of three of our higher-energy boundaries stood for a polycrystal. Ours is the lowest site's energy at 0 K, while a measurement is made hot, and averages over many sites.", "clean_boundary": {"method": "r²SCAN", "crystal": "fcc", "sigma": 3, "disorientation_deg": 60.0, "excess_volume_A": 0.0, "work_of_separation_J_m2": 4.87, "roomiest_hole_radius_A": 1.93, "roomiest_hole_radius_in_the_bulk_A": 1.92, "repeat_in_coincidence_cells": 1, "found_by": "A search of 3,887 trials on interatomic potentials, ranked by the learned PET-MAD, varied the grains' slide, the boundary's number of atoms and its repeat, at the crystal's composition. r²SCAN relaxed the lowest candidates, and this is the lowest of those that ended soundly, or the simplest that ties with it."}, "in_the_perfect_crystal": [{"form": "in place of Ir", "r²SCAN": {"site_without_the_guest": {"neighbours": "12 Ir at a mean 2.72 Å", "Voronoi_volume_A3": 14.2}, "guest_off_that_site_A": 1.2, "guest_to_neighbours_A": {"Ir": [1.98, 1.98, 1.98]}, "guest_Voronoi_volume_A3": 13.6, "largest_move_of_the_host_A": 0.14, "guest_Bader_charge_e": -0.85}}, {"form": "interstitial", "r²SCAN": {"nearest_site_of_the_clean_cell_A": 1.66, "guest_to_neighbours_A": {"Ir": [1.94, 1.94, 1.94, 1.94]}, "guest_Voronoi_volume_A3": 10.7, "largest_move_of_the_host_A": 0.28, "guest_Bader_charge_e": -0.95, "above_the_lowest_eV": 0.3}}], "at_the_boundary": [{"form": "in place of Ir, 3.4 Å from the plane", "such_places_per_nm2": 31.24, "r²SCAN": {"site_without_the_guest": {"neighbours": "12 Ir at a mean 2.72 Å", "Voronoi_volume_A3": 14.2}, "guest_off_that_site_A": 1.21, "guest_to_neighbours_A": {"Ir": [1.98, 1.98, 1.98]}, "guest_Voronoi_volume_A3": 13.5, "largest_move_of_the_host_A": 0.15, "guest_Bader_charge_e": -0.85, "segregation_energy_eV": -0.19}}, {"form": "in place of Ir, 0.4 Å from the plane", "such_places_per_nm2": 15.62, "r²SCAN": {"site_without_the_guest": {"neighbours": "12 Ir at a mean 2.73 Å", "Voronoi_volume_A3": 14.3}, "guest_off_that_site_A": 1.06, "guest_to_neighbours_A": {"Ir": [2.0, 2.0, 2.0]}, "guest_Voronoi_volume_A3": 13.4, "largest_move_of_the_host_A": 0.12, "guest_Bader_charge_e": -0.83, "segregation_energy_eV": 0.02}}, {"form": "interstitial, 1.6 Å from the plane", "such_places_per_nm2": 31.24, "r²SCAN": {"nearest_site_of_the_clean_cell_A": 1.65, "guest_to_neighbours_A": {"Ir": [1.94, 1.94, 1.95, 1.95]}, "guest_Voronoi_volume_A3": 10.7, "largest_move_of_the_host_A": 0.31, "guest_Bader_charge_e": -0.95, "segregation_energy_eV": 0.17}}, {"form": "interstitial, 2.8 Å from the plane", "such_places_per_nm2": 31.24, "r²SCAN": {"nearest_site_of_the_clean_cell_A": 1.65, "guest_to_neighbours_A": {"Ir": [1.94, 1.94, 1.95, 1.95]}, "guest_Voronoi_volume_A3": 10.7, "largest_move_of_the_host_A": 0.29, "guest_Bader_charge_e": -0.95, "segregation_energy_eV": 0.27}}, {"form": "interstitial, 0.6 Å from the plane", "such_places_per_nm2": 31.24, "r²SCAN": {"nearest_site_of_the_clean_cell_A": 1.64, "guest_to_neighbours_A": {"Ir": [1.94, 1.94, 1.95, 1.95]}, "guest_Voronoi_volume_A3": 10.5, "largest_move_of_the_host_A": 0.3, "guest_Bader_charge_e": -0.94, "segregation_energy_eV": 0.96}}], "lowest_form": {"segregation_energy_eV": {"r²SCAN": -0.19, "PBEsol": -0.16, "RPBE": -0.15}, "agreement": "The methods agree on the sign. In r²SCAN, PBEsol and RPBE the boundary binds the guest. They span 0.04 eV, or 21% of the largest."}, "cohesion": {"method": "The cell is parted at the weakest cut that was found for the clean boundary (others may be as weak) by 13 Å of vacuum, with a dipole correction, and relaxed. The change in the work of separation is the guest's energy on the faces less that in its lowest form at the boundary (Rice and Wang's measure), so a positive one strengthens it and a negative one embrittles it. This is ideal brittle parting, with no plasticity, and it matters only as far as the guest gathers there. r²SCAN relaxed 4 of the potential's forms on the faces.", "lab_check": "This sort passed its lab check, of the sign of a guest's effect on cohesion in metals. Most of those measurements are loose, and the size of the change is unchecked.", "with_the_guest_in_its_lowest_form_on_or_just_under_either_face": {"form": "added, 1.3 Å beyond the outermost plane of a face", "r²SCAN": {"guest_to_neighbours_A": {"Ir": [2.04, 2.04, 2.04]}, "largest_move_of_the_host_A": 0.07, "guest_Bader_charge_e": -0.82, "change_in_work_function_eV": 0.09, "segregation_energy_eV": -3.73}, "change_in_work_of_separation_eV_per_guest": {"r²SCAN": -3.55, "PBEsol": -3.91, "RPBE": -3.54}, "at_this_coverage": {"r²SCAN": {"J_m2": -0.74, "percent_of_the_clean_work": -15.2}}, "agreement": "The methods agree on the sign. In r²SCAN, PBEsol and RPBE it lowers the work of separation of the boundary. They span 0.37 eV, or 9% of the largest."}, "with_the_guest_left_where_that_cut_finds_it": "That cut misses the guest, which stays 3.4 Å under a face."}, "structure": {"about": "The lowest form at the boundary, relaxed in r²SCAN, in Å, from the guest outwards. The boundary is normal to z.", "cell": [[8.156, -4.709, 0.0], [8.156, 4.709, 0.0], [0.0, 0.0, 26.646]], "atoms": "O 0.00 0.00 0.00; Ir -1.49 0.86 -0.98; Ir 0.00 -1.72 -0.98; Ir 1.49 0.86 -0.98; Ir -2.71 0.00 1.24; Ir -1.35 2.35 1.24; Ir 1.36 2.34 1.24; Ir -1.35 -2.35 1.24; Ir 2.71 0.00 1.24; Ir 1.36 -2.35 1.24; Ir -2.71 -1.57 -0.97; Ir 0.00 3.13 -0.97; Ir 2.72 -1.57 -0.98; Ir -1.35 -0.78 -3.22; Ir 0.00 1.56 -3.22; Ir 1.36 -0.78 -3.22; Ir 0.00 1.54 3.41; Ir -1.34 -0.77 3.41; Ir 1.34 -0.77 3.41; Ir -4.09 0.78 -1.00; Ir 4.10 0.78 -1.00; Ir -2.72 1.57 -3.22; Ir 2.72 1.57 -3.22; Ir 0.00 -3.14 -3.22; Ir -2.70 1.56 3.43; Ir 2.71 1.56 3.43; Ir 0.00 -3.13 3.43; Ir 0.00 4.71 1.22; Ir -4.07 -2.36 1.22; Ir -4.08 2.35 1.22; Ir -4.07 -0.79 -3.22; Ir -1.36 3.92 -3.22; Ir -2.71 -3.14 -3.22; Ir 1.36 3.92 -3.22; Ir 2.72 -3.14 -3.22; Ir 4.08 -0.79 -3.22; Ir -1.35 3.93 3.44; Ir -4.08 -0.79 3.44; Ir 4.08 -0.79 3.44; Ir 0.00 0.00 -5.44; Ir -5.43 0.00 1.21; Ir 5.44 0.00 1.21; Ir 0.00 0.00 5.63; Ir -5.43 -1.55 -1.00; Ir 5.44 -1.55 -1.00; Ir -2.72 0.00 -5.44; Ir -1.36 2.36 -5.44; Ir -1.36 -2.36 -5.44; Ir 1.36 2.35 -5.44; Ir 1.36 -2.36 -5.44; Ir 2.72 0.00 -5.44; Ir 1.36 2.35 5.66; Ir -1.36 -2.35 5.66; Ir -1.36 2.35 5.66; Ir -2.71 0.00 5.66; Ir 2.72 0.00 5.66; Ir 1.36 -2.35 5.66; Ir -5.43 1.57 3.44; Ir 5.44 1.57 3.44; Ir -6.78 0.77 -1.00; Ir 6.79 0.77 -1.00; Ir -4.07 -2.35 -5.45; Ir 0.00 4.70 -5.45; Ir 4.07 -2.35 -5.45; Ir -4.08 2.35 5.67; Ir 4.08 2.35 5.66; Ir -6.80 -0.78 3.44; Ir -5.44 0.00 -5.44; Ir 5.44 0.00 -5.44; Ir -1.36 0.78 -7.65; Ir 0.00 -1.57 -7.65; Ir 1.36 0.78 -7.65; Ir -5.44 0.00 5.67; Ir 5.44 0.00 5.67; Ir -1.36 0.78 7.87; Ir 1.36 0.78 7.87; Ir 0.00 -1.57 7.87; Ir -2.71 -1.57 -7.66; Ir 0.00 3.13 -7.66; Ir 2.72 -1.57 -7.66; Ir 0.00 3.14 7.87; Ir -2.72 -1.57 7.87; Ir 2.72 -1.57 7.87; Ir -2.71 3.14 -7.65; Ir -4.07 0.78 -7.65; Ir -1.36 -3.92 -7.65; Ir 2.72 3.14 -7.65; Ir 1.36 -3.92 -7.65; Ir 4.08 0.78 -7.65; Ir -2.72 3.14 7.87; Ir -4.07 0.78 7.87; Ir 4.08 0.78 7.87; Ir 1.36 -3.92 7.87; Ir 2.72 3.14 7.87; Ir -1.36 -3.92 7.87; Ir -8.15 0.00 5.66; Ir -1.36 -0.79 -9.88; Ir 0.00 1.57 -9.88; Ir 1.36 -0.79 -9.88; Ir 0.00 1.57 10.10; Ir -1.36 -0.79 10.10; Ir 1.36 -0.79 10.10; Ir -2.72 1.57 -9.88; Ir 0.00 -3.14 -9.88; Ir 2.72 1.57 -9.88; Ir -2.72 1.57 10.10; Ir 0.00 -3.14 10.10; Ir 2.72 1.57 10.10; Ir -4.08 -0.79 -9.88; Ir -1.36 3.92 -9.88; Ir -2.72 -3.14 -9.88; Ir 1.36 3.92 -9.88; Ir 4.08 -0.79 -9.88; Ir -4.08 -0.79 10.10; Ir -1.36 3.92 10.10; Ir 4.08 -0.79 10.09; Ir -5.44 1.57 -9.88; Ir -5.43 1.57 10.09; Ir 5.44 1.57 10.10; Ir -6.79 -0.79 10.10; Ir -1.36 0.78 -12.12; Ir 0.00 -1.57 -12.12; Ir 1.36 0.78 -12.12; Ir 0.00 0.00 12.32; Ir -2.72 -1.57 -12.12; Ir 0.00 3.14 -12.12; Ir 2.72 -1.57 -12.12; Ir -1.36 2.35 12.32; Ir -2.72 0.00 12.32; Ir -1.36 -2.36 12.32; Ir 1.36 -2.36 12.32; Ir 1.36 2.35 12.32; Ir 2.72 0.00 12.32; Ir -4.08 0.79 -12.12; Ir -2.72 3.14 -12.12; Ir 4.08 0.78 -12.12; Ir -4.08 2.35 12.32; Ir 4.08 2.35 12.32; Ir -5.44 -1.57 -12.12; Ir -5.44 0.00 12.32; Ir 5.44 0.00 12.32; Ir -6.80 0.78 -12.12; Ir 6.80 0.78 -12.12; Ir -8.15 0.00 12.32"}, "run_times": ["relaxations with the learned potential PET-MAD, which propose the guest's sites, 3 runs (108 to 144 atoms): 132 to 313 s each on 16 vCPUs (AMD EPYC).", "r²SCAN relaxation, 3 runs (108 to 109 atoms): 135 to 281 s each on 8 vCPUs (AMD EPYC).", "r²SCAN single point, with a search for lower electronic states, in the DFT code, 3 runs (108 to 144 atoms): 302 to 1,768 s each on 16 vCPUs (AMD EPYC).", "r²SCAN single point, with a search for lower electronic states, in the DFT code, 8 runs (108 to 145 atoms): 45 to 128 s each on one H200.", "r²SCAN single point, with a search for lower electronic states, in the DFT code (109 atoms): 46 s on one H100.", "PBEsol stresses of the perfect crystal, for its lattice, in the DFT code (1 atoms): 5 s on 16 vCPUs (AMD EPYC).", "PBEsol single point, with a search for lower electronic states, in the DFT code, 7 runs (108 to 145 atoms): 22 to 60 s each on one H200.", "RPBE stresses of the perfect crystal, for its lattice, in the DFT code (1 atoms): 5 s on 16 vCPUs (AMD EPYC).", "RPBE single point, with a search for lower electronic states, in the DFT code, 6 runs (108 to 145 atoms): 25 to 58 s each on one H200.", "RPBE single point, with a search for lower electronic states, in the DFT code (108 atoms): 30 s on one H100.", "r²SCAN relaxation, 11 runs (144 to 145 atoms): 202 to 547 s each on 16 vCPUs (AMD EPYC, Intel Xeon).", "r²SCAN relaxation, 5 runs (144 to 145 atoms): 17 to 40 s each on one H200."]}